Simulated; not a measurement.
{"material": "Fm-3m ScN(100) on I-42d CuAlS₂(101)", "family": "junctions of semiconductors and insulators", "design": {"substrate": "CuAlS2", "film": "ScN", "fit": 1}, "method": "One abrupt interface between two stoichiometric slabs in vacuum, at 0 K, with the film strained to the substrate. Each crystal was relaxed beforehand in r²SCAN+rVV10 in VASP. The learned potential PET-MAD ranked its faces and endings, and with D3 chose the arrangement, and but for a ferromagnet set the film's thinning and inner displacements and each slab's far face, which DFT holds as they are. r²SCAN+rVV10 in our DFT code (PAW, 480 eV, dipole correction) relaxed up to 6 Å on each side of the interface, and the same atoms of each slab alone, for up to three pairs of endings. The values are those of the pair with the highest work of separation less what its two cuts cost in the potential. Band edges are those of the unstrained bulk crystals in HSE06, plus any spin–orbit shift from r²SCAN in VASP, lined up by the atoms' potentials in each slab's middle, and followed to the interface along any field there.", "check_against_measurements": {"summary": "The valence offsets were compared with published measurements on 103 pairs, whatever face was measured, and the conduction offsets on 40, many of them derived from measured gaps. They were 0.91 and 0.93 eV off (root mean square). Half of the valence offsets were within 0.38 eV, but 19 missed by over 1 eV, and the worst by 3.9 eV. Sorted afterwards, those with a face that is said to be made neutral by a partly filled plane, or with a warning of a field, did no better than predicting no change, and those with a gap of over 6 eV were about 1.2 eV off. The work and the dipole are unchecked. About a fifth of the library was added after this comparison: most of its magnets, ordered alloys and semimetals, every crystal of over 24 atoms, and those with Pr, Nd or a noble gas.", "properties": {"valence offset": {"bar": "missed, with a mean error in a change of 0.92 eV, against a bar of 0.35 and 1.76 for predicting no change", "least_change_taken_as_resolved": "0.95 eV"}, "conduction offset": {"bar": "missed, with a mean error in a change of 0.70 eV, against a bar of 0.35 and 1.42 for predicting no change", "least_change_taken_as_resolved": "0.95 eV"}}}, "known_limit": "Where a line on other endings gives only their values, their warnings weren't printed. Such an ending may have a field, charge in its bands, next to no gap or rearranged atoms, as about half of those in a test of junctions did. Our DFT code often warns that a k-mesh, which is shifted off Γ, lacks the crystal's symmetry. For 107 bulk crystals with that warning, the HSE06 gaps were within 0.1 eV of VASP's. Its effect on the slabs is untested.", "warnings": ["Nothing tests whether the two crystals would react, or whether this interface could be grown. Other faces, endings or oxygen contents can give very different values."], "substrate": {"formula": "CuAlS2", "space_group": "I-42d", "lattice_lengths_A": [5.277, 5.277, 10.446], "face": "(101)", "cells_in_the_ending": 1, "outer_planes_before_relaxing": "Cu, S at 0.6 Å, Cu at 1.2 Å, S at 1.8 Å", "hse06_gap_eV": 3.14, "spin_orbit_coupling_included": true, "bare_ionisation_energy_eV": 6.24, "bare_electron_affinity_eV": 3.11}, "film": {"formula": "ScN", "space_group": "Fm-3m", "lattice_lengths_A": [4.503, 4.503, 4.503], "face": "(100)", "cells_in_the_ending": 1, "outer_planes_before_relaxing": "ScN, ScN at 2.3 Å", "hse06_gap_eV": 0.92, "spin_orbit_coupling_included": false, "bare_ionisation_energy_eV": 4.28, "bare_electron_affinity_eV": 3.36}, "fit": "9 cells of ScN(100) on 3 of CuAlS₂(101), with [01-2] along [1-3-1], in 92.6 Å² and 276 atoms; the film is strained by +3.9% and −2.3% in the plane and −0.1% along its normal", "values": {"valence_offset_eV": 0.85, "conduction_offset_eV": -1.36, "work_of_separation_J_per_m2": 0.84, "shortest_distance_across_A": 1.93, "interface_dipole_eV": -1.11, "alignment": "straddling (type I), with the lower conduction edge in ScN and the higher valence edge in ScN"}, "standard_errors": {}, "definitions": {"valence_offset_eV": "The film's valence edge less the substrate's.", "conduction_offset_eV": "The film's conduction edge less the substrate's.", "work_of_separation_J_per_m2": "The energy to part the interface into two relaxed slabs, with the film still strained.", "shortest_distance_across_A": "The shortest distance between an atom of the substrate and one of the film.", "interface_dipole_eV": "How far joining raises the film's levels against the substrate's, from where a common vacuum level puts them."}, "search": ["the learned potential PET-MAD, with D3's dispersion, relaxed 32 placings of 2 pairs of endings, and has a work of separation of 1.03 J/m² for this one", "CuAlS₂ ends, before relaxing and in one cell of its face, in Cu, S at 0.6 Å, Cu at 1.2 Å, S at 1.8 Å", "ScN ends, before relaxing and in one cell of its face, in ScN, ScN at 2.3 Å"], "other_endings": ["in the same DFT with CuAlS₂ ending in S, Al at 0.6 Å, S at 1.1 Å, Al at 1.7 Å, which ranks 0.14 J/m² behind: valence offset +0.20 eV, conduction offset −2.01 eV, dipole −2.02 eV and work of separation 0.69 J/m²"], "bonding": "shortest distance across 1.93 Å (N–Cu, the film's atom first); contacts within 1.17 times their covalent radii and 0.7 Å of both atoms' shortest: N–Cu 3.2 per nm² at 1.93–1.95 Å, Sc–S 3.2 per nm² at 2.63–2.81 Å", "structure": {"cell_A": [[7.916, 5.852, 0.0], [-7.916, 5.852, 0.0], [0.0, 0.0, 53.76]], "symbols": "S Al S Al S Cu S Cu S Al S Al S Cu S Cu S Al S Al S Cu S Cu S Al S Al S Cu S Cu S Al S Al S Cu S Cu S Al S Al S Cu S Cu S Al S Al S Cu S Cu S Al S Al S Cu S Cu S Al S Al S Cu S Cu S Al S Al S Cu S Cu S Al S Al S Cu S Cu S Al S Al S Cu S Cu Sc N Sc N Sc N Sc N Sc N Sc N Sc N Sc N Sc N Sc N Sc N Sc N Sc N Sc N Sc N Sc N Sc N Sc N Sc N Sc N Sc N Sc N Sc N Sc N Sc N Sc N Sc N Sc N Sc N Sc N Sc N Sc N Sc N Sc N Sc N Sc N Sc N Sc N Sc N Sc N Sc N Sc N Sc N Sc N Sc N Sc N Sc N Sc N Sc N Sc N Sc N Sc N Sc N Sc N Sc N Sc N Sc N Sc N Sc N Sc N Sc N Sc N Sc N Sc N Sc N Sc N Sc N Sc N Sc N Sc N Sc N Sc N Sc N Sc N Sc N Sc N Sc N Sc N Sc N Sc N Sc N Sc N Sc N Sc N Sc N Sc N Sc N Sc N Sc N Sc N", "substrate_atoms": 96, "positions_from_the_learned_potential_A": [[-1.31, 7.48, 6.81], [-0.41, 9.06, 7.97], [-3.97, 5.18, 7.74], [2.65, 6.82, 8.45], [1.41, 8.64, 9.15], [-5.12, 4.57, 9.61], [-1.35, 6.27, 10.26], [-0.04, 8.06, 10.81], [-3.95, 4.0, 11.49], [-0.0, 11.61, 12.04], [1.35, 7.52, 12.63], [2.64, 9.28, 13.21], [-6.6, 5.17, 13.77], [-0.0, 6.94, 14.39], [3.92, 8.71, 14.98], [-0.0, 10.47, 15.57], [1.32, 6.39, 16.19], [2.64, 8.13, 16.75], [1.35, 9.89, 17.34], [-5.28, 5.8, 17.93], [-1.32, 7.55, 18.48], [-0.0, 9.32, 19.1], [-3.97, 5.23, 19.7], [2.67, 6.97, 20.32], [1.34, 8.77, 20.85], [-5.25, 4.64, 21.46], [-1.26, 6.43, 22.08], [0.1, 8.16, 22.64], [-4.05, 4.1, 23.34], [-3.01, 6.08, 23.42], [1.35, 7.56, 24.32], [2.3, 9.53, 24.97], [1.33, 1.63, 6.81], [2.22, 3.2, 7.97], [6.58, 5.18, 7.74], [-2.63, 6.82, 8.45], [-3.87, 8.64, 9.15], [5.43, 4.57, 9.61], [-6.63, 6.27, 10.26], [2.6, 2.21, 10.81], [-1.31, 9.86, 11.49], [2.64, 5.75, 12.04], [-3.92, 7.52, 12.63], [-2.64, 9.28, 13.21], [3.96, 5.17, 13.77], [-5.28, 6.94, 14.39], [-1.35, 8.71, 14.98], [2.64, 4.61, 15.57], [-3.96, 6.39, 16.19], [-2.64, 8.13, 16.75], [3.99, 4.04, 17.34], [5.28, 5.8, 17.93], [1.32, 1.7, 18.48], [2.64, 3.47, 19.1], [6.61, 5.24, 19.68], [-2.61, 6.97, 20.31], [-3.89, 8.81, 20.81], [5.36, 4.65, 21.46], [-6.49, 6.44, 21.97], [2.71, 2.39, 22.52], [-1.26, 9.89, 23.26], [7.72, 5.99, 23.4], [-4.14, 7.73, 24.35], [-2.44, 9.11, 24.98], [3.97, 7.48, 6.81], [-3.05, 3.2, 7.97], [1.31, 5.18, 7.74], [0.01, 0.97, 8.45], [-1.23, 2.79, 9.15], [0.16, 4.57, 9.61], [3.93, 6.27, 10.26], [-2.68, 2.21, 10.81], [1.33, 4.0, 11.49], [-2.64, 5.75, 12.04], [-1.28, 1.66, 12.63], [-0.0, 3.42, 13.21], [-1.32, 5.17, 13.77], [5.28, 6.94, 14.39], [1.28, 2.85, 14.98], [-2.64, 4.61, 15.57], [6.6, 6.39, 16.19], [-0.0, 2.28, 16.75], [-1.28, 4.04, 17.34], [-0.0, 5.8, 17.93], [3.96, 7.55, 18.48], [-2.64, 3.47, 19.1], [1.29, 5.23, 19.71], [-0.03, 1.18, 20.29], [-1.36, 2.95, 20.89], [-0.01, 4.65, 21.46], [4.13, 6.45, 22.02], [-2.6, 2.41, 22.71], [1.33, 4.05, 23.2], [2.44, 5.96, 23.31], [-1.29, 1.79, 24.36], [0.7, 2.8, 24.98], [7.18, 5.82, 46.92], [-6.45, 6.14, 46.95], [-6.45, 6.14, 44.76], [7.18, 5.82, 44.78], [7.18, 5.82, 42.55], [-6.45, 6.14, 42.55], [-6.45, 6.14, 40.3], [7.18, 5.82, 40.3], [7.18, 5.82, 38.05], [-6.45, 6.14, 38.05], [-6.45, 6.14, 35.8], [7.18, 5.82, 35.8], [7.18, 5.82, 33.55], [-6.45, 6.14, 33.55], [-6.45, 6.15, 31.33], [7.18, 5.82, 31.35], [7.19, 5.83, 29.11], [-6.45, 6.15, 29.09], [-6.43, 6.13, 26.94], [7.21, 5.77, 26.98], [-2.49, 9.07, 46.92], [-0.29, 9.39, 46.95], [-0.29, 9.4, 44.76], [-2.49, 9.07, 44.78], [-2.49, 9.07, 42.55], [-0.29, 9.39, 42.55], [-0.29, 9.39, 40.3], [-2.49, 9.07, 40.3], [-2.49, 9.07, 38.05], [-0.29, 9.39, 38.05], [-0.29, 9.39, 35.8], [-2.49, 9.07, 35.8], [-2.49, 9.07, 33.55], [-0.29, 9.39, 33.55], [-0.29, 9.4, 31.34], [-2.49, 9.08, 31.32], [-2.5, 9.08, 29.11], [-0.28, 9.4, 29.09], [-0.29, 9.41, 26.95], [-2.47, 9.09, 26.89], [-4.25, 6.47, 46.92], [-2.05, 6.79, 46.95], [-2.05, 6.79, 44.76], [-4.25, 6.47, 44.78], [-4.25, 6.47, 42.55], [-2.05, 6.79, 42.55], [-2.05, 6.79, 40.3], [-4.25, 6.47, 40.3], [-4.25, 6.47, 38.05], [-2.05, 6.79, 38.05], [-2.05, 6.79, 35.8], [-4.25, 6.47, 35.8], [-4.25, 6.47, 33.55], [-2.05, 6.79, 33.55], [-2.05, 6.8, 31.34], [-4.26, 6.47, 31.36], [-4.25, 6.49, 29.13], [-2.06, 6.81, 29.13], [-2.03, 6.74, 26.99], [-4.23, 6.39, 27.04], [4.54, 7.77, 46.92], [-1.17, 2.24, 46.95], [-1.17, 2.24, 44.76], [4.54, 7.77, 44.78], [4.54, 7.77, 42.55], [-1.17, 2.24, 42.55], [-1.17, 2.24, 40.3], [4.54, 7.77, 40.3], [4.54, 7.77, 38.05], [-1.17, 2.24, 38.05], [-1.17, 2.24, 35.8], [4.54, 7.77, 35.8], [4.54, 7.77, 33.55], [-1.17, 2.24, 33.55], [-1.17, 2.23, 31.34], [4.54, 7.76, 31.35], [4.53, 7.77, 29.13], [-1.17, 2.25, 29.11], [-1.25, 2.26, 26.92], [4.51, 7.76, 26.99], [2.79, 5.17, 46.92], [4.98, 5.49, 46.95], [4.99, 5.49, 44.76], [2.78, 5.17, 44.78], [2.78, 5.17, 42.55], [4.98, 5.49, 42.55], [4.98, 5.49, 40.3], [2.78, 5.17, 40.3], [2.78, 5.17, 38.05], [4.98, 5.49, 38.05], [4.98, 5.49, 35.8], [2.78, 5.17, 35.8], [2.78, 5.17, 33.55], [4.98, 5.49, 33.55], [4.99, 5.49, 31.34], [2.79, 5.17, 31.34], [2.79, 5.15, 29.11], [4.98, 5.49, 29.09], [4.99, 5.56, 26.94], [2.79, 5.17, 26.93], [1.03, 2.57, 46.92], [3.23, 2.89, 46.95], [3.23, 2.89, 44.76], [1.03, 2.57, 44.78], [1.03, 2.57, 42.55], [3.22, 2.89, 42.55], [3.22, 2.89, 40.3], [1.03, 2.57, 40.3], [1.03, 2.57, 38.05], [3.22, 2.89, 38.05], [3.22, 2.89, 35.8], [1.03, 2.57, 35.8], [1.03, 2.57, 33.55], [3.22, 2.89, 33.55], [3.22, 2.89, 31.34], [1.03, 2.57, 31.32], [1.02, 2.57, 29.1], [3.22, 2.9, 29.07], [3.22, 2.91, 26.87], [1.03, 2.57, 26.85], [1.91, 9.72, 46.92], [-3.81, 4.19, 46.95], [-3.81, 4.19, 44.76], [1.9, 9.72, 44.78], [1.91, 9.72, 42.55], [-3.81, 4.19, 42.55], [-3.81, 4.19, 40.3], [1.91, 9.72, 40.3], [1.91, 9.72, 38.05], [-3.81, 4.19, 38.05], [-3.81, 4.19, 35.8], [1.91, 9.72, 35.8], [1.91, 9.72, 33.55], [-3.81, 4.19, 33.55], [-3.81, 4.19, 31.34], [1.9, 9.72, 31.32], [1.92, 9.71, 29.12], [-3.81, 4.18, 29.13], [-3.77, 4.23, 26.99], [1.91, 9.76, 26.85], [0.15, 7.12, 46.92], [2.35, 7.44, 46.95], [2.35, 7.44, 44.76], [0.15, 7.12, 44.78], [0.15, 7.12, 42.55], [2.35, 7.44, 42.55], [2.35, 7.44, 40.3], [0.15, 7.12, 40.3], [0.15, 7.12, 38.05], [2.35, 7.44, 38.05], [2.35, 7.44, 35.8], [0.15, 7.12, 35.8], [0.15, 7.12, 33.55], [2.35, 7.44, 33.55], [2.35, 7.44, 31.34], [0.15, 7.12, 31.36], [0.15, 7.14, 29.14], [2.34, 7.46, 29.11], [2.36, 7.38, 26.9], [0.11, 7.07, 27.05], [-1.61, 4.52, 46.92], [0.59, 4.84, 46.95], [0.59, 4.84, 44.76], [-1.61, 4.52, 44.78], [-1.61, 4.52, 42.55], [0.59, 4.84, 42.55], [0.59, 4.84, 40.3], [-1.61, 4.52, 40.3], [-1.61, 4.52, 38.05], [0.59, 4.84, 38.05], [0.59, 4.84, 35.8], [-1.61, 4.52, 35.8], [-1.61, 4.52, 33.55], [0.59, 4.84, 33.55], [0.59, 4.84, 31.34], [-1.61, 4.52, 31.35], [-1.6, 4.5, 29.15], [0.59, 4.82, 29.11], [0.55, 4.92, 26.97], [-1.62, 4.53, 26.97]], "relaxed_positions_A": [[-1.31, 7.48, 6.81], [-0.41, 9.06, 7.97], [-3.97, 5.18, 7.74], [2.65, 6.82, 8.45], [1.41, 8.64, 9.15], [-5.12, 4.57, 9.61], [-1.35, 6.27, 10.26], [-0.04, 8.06, 10.81], [-3.95, 4.0, 11.49], [0.0, 11.61, 12.04], [1.35, 7.52, 12.63], [2.64, 9.28, 13.21], [-6.6, 5.17, 13.77], [0.0, 6.94, 14.39], [3.92, 8.71, 14.98], [0.0, 10.47, 15.57], [1.32, 6.39, 16.19], [2.64, 8.13, 16.75], [1.35, 9.89, 17.34], [-5.28, 5.8, 17.93], [-1.32, 7.55, 18.48], [0.0, 9.32, 19.1], [-3.98, 5.23, 19.69], [2.66, 6.97, 20.31], [1.34, 8.77, 20.85], [-5.25, 4.63, 21.46], [-1.26, 6.43, 22.06], [0.11, 8.15, 22.65], [-4.04, 4.1, 23.34], [-2.97, 6.07, 23.43], [1.34, 7.55, 24.32], [2.27, 9.54, 24.97], [1.33, 1.63, 6.81], [2.22, 3.2, 7.97], [6.58, 5.18, 7.74], [-2.63, 6.82, 8.45], [-3.87, 8.64, 9.15], [5.43, 4.57, 9.61], [-6.63, 6.27, 10.26], [2.6, 2.21, 10.81], [-1.31, 9.86, 11.49], [2.64, 5.75, 12.04], [-3.92, 7.52, 12.63], [-2.64, 9.28, 13.21], [3.96, 5.17, 13.77], [-5.28, 6.94, 14.39], [-1.35, 8.71, 14.98], [2.64, 4.61, 15.57], [-3.96, 6.39, 16.19], [-2.64, 8.13, 16.75], [3.99, 4.04, 17.34], [5.28, 5.8, 17.93], [1.32, 1.7, 18.48], [2.64, 3.47, 19.1], [6.6, 5.24, 19.68], [-2.61, 6.97, 20.3], [-3.9, 8.8, 20.82], [5.35, 4.65, 21.46], [-6.49, 6.44, 21.96], [2.7, 2.39, 22.54], [-1.27, 9.87, 23.25], [7.75, 5.96, 23.4], [-4.15, 7.7, 24.36], [-2.44, 9.09, 24.99], [3.97, 7.48, 6.81], [-3.05, 3.2, 7.97], [1.31, 5.18, 7.74], [0.01, 0.97, 8.45], [-1.23, 2.79, 9.15], [0.16, 4.57, 9.61], [3.93, 6.27, 10.26], [-2.68, 2.21, 10.81], [1.33, 4.0, 11.49], [-2.64, 5.75, 12.04], [-1.28, 1.66, 12.63], [0.0, 3.42, 13.21], [-1.32, 5.17, 13.77], [5.28, 6.94, 14.39], [1.28, 2.85, 14.98], [-2.64, 4.61, 15.57], [6.6, 6.39, 16.19], [0.0, 2.28, 16.75], [-1.28, 4.04, 17.34], [0.0, 5.8, 17.93], [3.96, 7.55, 18.48], [-2.64, 3.47, 19.1], [1.28, 5.23, 19.71], [-0.02, 1.17, 20.29], [-1.36, 2.94, 20.9], [-0.02, 4.64, 21.46], [4.12, 6.45, 22.01], [-2.59, 2.39, 22.73], [1.31, 4.04, 23.21], [2.44, 5.94, 23.31], [-1.3, 1.74, 24.37], [0.71, 2.74, 24.98], [7.18, 5.82, 46.99], [-6.45, 6.14, 47.02], [-6.45, 6.15, 44.82], [7.18, 5.82, 44.84], [7.18, 5.82, 42.61], [-6.45, 6.14, 42.61], [-6.45, 6.14, 40.36], [7.18, 5.82, 40.36], [7.18, 5.82, 38.11], [-6.45, 6.14, 38.11], [-6.45, 6.14, 35.86], [7.18, 5.82, 35.86], [7.18, 5.82, 33.61], [-6.45, 6.14, 33.61], [-6.45, 6.15, 31.38], [7.18, 5.81, 31.39], [7.19, 5.82, 29.14], [-6.45, 6.15, 29.13], [-6.43, 6.13, 26.96], [7.21, 5.77, 27.01], [-2.49, 9.07, 46.99], [-0.3, 9.39, 47.02], [-0.29, 9.4, 44.82], [-2.5, 9.07, 44.84], [-2.5, 9.07, 42.61], [-0.3, 9.39, 42.61], [-0.3, 9.39, 40.36], [-2.5, 9.07, 40.36], [-2.5, 9.07, 38.11], [-0.3, 9.39, 38.11], [-0.3, 9.39, 35.86], [-2.5, 9.07, 35.86], [-2.5, 9.07, 33.61], [-0.3, 9.39, 33.61], [-0.3, 9.4, 31.38], [-2.5, 9.07, 31.37], [-2.5, 9.08, 29.14], [-0.29, 9.39, 29.13], [-0.3, 9.42, 26.96], [-2.48, 9.08, 26.91], [-4.25, 6.47, 46.99], [-2.05, 6.79, 47.02], [-2.05, 6.8, 44.82], [-4.25, 6.47, 44.84], [-4.25, 6.47, 42.61], [-2.06, 6.79, 42.61], [-2.06, 6.79, 40.36], [-4.25, 6.47, 40.36], [-4.25, 6.47, 38.11], [-2.06, 6.79, 38.11], [-2.06, 6.79, 35.86], [-4.25, 6.47, 35.86], [-4.25, 6.47, 33.61], [-2.06, 6.79, 33.61], [-2.05, 6.8, 31.38], [-4.26, 6.47, 31.4], [-4.26, 6.48, 29.16], [-2.06, 6.81, 29.16], [-2.04, 6.75, 27.01], [-4.23, 6.4, 27.06], [4.54, 7.77, 46.99], [-1.17, 2.24, 47.02], [-1.17, 2.24, 44.82], [4.54, 7.77, 44.84], [4.54, 7.77, 42.61], [-1.18, 2.24, 42.61], [-1.18, 2.24, 40.36], [4.54, 7.77, 40.36], [4.54, 7.77, 38.11], [-1.18, 2.24, 38.11], [-1.18, 2.24, 35.86], [4.54, 7.77, 35.86], [4.54, 7.77, 33.61], [-1.18, 2.24, 33.61], [-1.17, 2.23, 31.38], [4.54, 7.76, 31.4], [4.53, 7.77, 29.16], [-1.17, 2.25, 29.15], [-1.24, 2.27, 26.94], [4.51, 7.75, 27.02], [2.78, 5.17, 46.99], [4.98, 5.49, 47.02], [4.98, 5.5, 44.82], [2.78, 5.17, 44.84], [2.78, 5.17, 42.61], [4.98, 5.49, 42.61], [4.98, 5.49, 40.36], [2.78, 5.17, 40.36], [2.78, 5.17, 38.11], [4.98, 5.49, 38.11], [4.98, 5.49, 35.86], [2.78, 5.17, 35.86], [2.78, 5.17, 33.61], [4.98, 5.49, 33.61], [4.98, 5.5, 31.38], [2.78, 5.17, 31.38], [2.79, 5.16, 29.14], [4.98, 5.49, 29.13], [4.99, 5.55, 26.96], [2.79, 5.17, 26.96], [1.02, 2.57, 46.99], [3.22, 2.89, 47.02], [3.22, 2.89, 44.82], [1.02, 2.57, 44.84], [1.02, 2.57, 42.61], [3.22, 2.89, 42.61], [3.22, 2.89, 40.36], [1.02, 2.57, 40.36], [1.02, 2.57, 38.11], [3.22, 2.89, 38.11], [3.22, 2.89, 35.86], [1.02, 2.57, 35.86], [1.02, 2.57, 33.61], [3.22, 2.89, 33.61], [3.22, 2.89, 31.38], [1.03, 2.56, 31.37], [1.01, 2.58, 29.13], [3.22, 2.9, 29.11], [3.21, 2.91, 26.89], [1.02, 2.57, 26.89], [1.9, 9.72, 46.99], [-3.81, 4.19, 47.02], [-3.81, 4.2, 44.82], [1.9, 9.72, 44.84], [1.9, 9.72, 42.61], [-3.81, 4.19, 42.61], [-3.81, 4.19, 40.36], [1.9, 9.72, 40.36], [1.9, 9.72, 38.11], [-3.81, 4.19, 38.11], [-3.81, 4.19, 35.86], [1.9, 9.72, 35.86], [1.9, 9.72, 33.61], [-3.81, 4.19, 33.61], [-3.82, 4.2, 31.39], [1.9, 9.72, 31.37], [1.91, 9.71, 29.16], [-3.82, 4.18, 29.16], [-3.78, 4.23, 27.0], [1.91, 9.75, 26.88], [0.14, 7.12, 46.99], [2.34, 7.44, 47.02], [2.34, 7.45, 44.82], [0.14, 7.12, 44.84], [0.14, 7.12, 42.61], [2.34, 7.44, 42.61], [2.34, 7.44, 40.36], [0.14, 7.12, 40.36], [0.14, 7.12, 38.11], [2.34, 7.44, 38.11], [2.34, 7.44, 35.86], [0.14, 7.12, 35.86], [0.14, 7.12, 33.61], [2.34, 7.44, 33.61], [2.34, 7.44, 31.38], [0.14, 7.11, 31.4], [0.15, 7.13, 29.16], [2.34, 7.46, 29.15], [2.36, 7.38, 26.94], [0.1, 7.06, 27.07], [-1.61, 4.52, 46.99], [0.58, 4.84, 47.02], [0.59, 4.85, 44.82], [-1.62, 4.52, 44.84], [-1.62, 4.52, 42.61], [0.58, 4.84, 42.61], [0.58, 4.84, 40.36], [-1.62, 4.52, 40.36], [-1.62, 4.52, 38.11], [0.58, 4.84, 38.11], [0.58, 4.84, 35.86], [-1.62, 4.52, 35.86], [-1.62, 4.52, 33.61], [0.58, 4.84, 33.61], [0.59, 4.84, 31.39], [-1.62, 4.52, 31.39], [-1.61, 4.5, 29.18], [0.59, 4.82, 29.14], [0.55, 4.91, 26.97], [-1.62, 4.52, 26.99]], "largest_force_eV_per_A": 0.023}, "run_times": ["structure search with the learned potential PET-MAD and D3 (276 atoms): 414 s on 16 vCPUs (Intel Xeon).", "r²SCAN+rVV10 potentials and edges of a bulk crystal in our DFT code, 2 runs (2 to 8 atoms): 3 to 6 s each on 16 vCPUs (AMD EPYC).", "HSE06 band edges of a bulk crystal in our DFT code, 2 runs (2 to 8 atoms): 4 to 15 s each on 16 vCPUs (AMD EPYC).", "r²SCAN+rVV10 relaxation of a slab in our DFT code, 5 runs (96 to 276 atoms): 70 to 1,128 s each on 16 vCPUs (AMD EPYC, Intel Xeon).", "r²SCAN+rVV10 single point of a slab in our DFT code, 5 runs (96 to 276 atoms): 24 to 346 s each on 16 vCPUs (AMD EPYC, Intel Xeon)."]}